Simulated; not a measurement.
{"material": "P4₂/nmc ZrO₂(001) on Fm-3m GeTe(100)", "family": "junctions of semiconductors and insulators", "design": {"substrate": "GeTe Fm-3m", "film": "ZrO2 P4_2/nmc", "fit": 1}, "method": "One abrupt interface between two stoichiometric slabs in vacuum, at 0 K, with the film strained to the substrate. Indices are on the axes of each space group's standard setting. Each crystal was relaxed beforehand in r²SCAN+rVV10 in VASP. The learned potential PET-MAD ranked its faces and endings, and with D3 chose the arrangement, and but for magnetic metals and some other magnets set the film's thinning and inner displacements and each slab's far face, which DFT holds as they are. r²SCAN+rVV10 in our DFT code (PAW, 480 eV, dipole correction) relaxed up to 6 Å on each side of the interface, and the same atoms of each slab alone, for up to three pairs of endings. The values are those of the pair with the highest work of separation less the cost of its two cuts, which is the potential's less what the bare slabs gain in DFT. Band edges are those of the unstrained bulk crystals in HSE06, plus any spin–orbit shift from r²SCAN in VASP, lined up by the atoms' potentials in each slab's middle, and followed to the interface along any field there.", "check_against_measurements": {"summary": "The valence offsets were compared with published measurements on 103 pairs, whatever face was measured, and the conduction offsets on 40, many of them derived from measured gaps. They were 0.91 and 0.93 eV off (root mean square). Half of the valence offsets were within 0.38 eV, but 19 missed by over 1 eV, and the worst by 3.9 eV. Sorted afterwards, those with a face that is said to be made neutral by a partly filled plane, or with a warning of a field, did no better than predicting no change, and those with a gap of over 6 eV were about 1.2 eV off. The work and the dipole are unchecked. About a fifth of the library was added after this comparison: most of its magnets, ordered alloys and semimetals, every crystal of over 24 atoms, and those with Pr, Nd or a noble gas.", "properties": {"valence offset": {"bar": "missed, with a mean error in a change of 0.92 eV, against a bar of 0.35 and 1.76 for predicting no change", "least_change_taken_as_resolved": "0.95 eV"}, "conduction offset": {"bar": "missed, with a mean error in a change of 0.70 eV, against a bar of 0.35 and 1.42 for predicting no change", "least_change_taken_as_resolved": "0.95 eV"}}}, "known_limit": "Our DFT code often warns that a k-mesh, which is shifted off Γ, lacks the crystal's symmetry. For 107 bulk crystals with that warning, the HSE06 gaps were within 0.1 eV of VASP's. Its effect on the slabs is untested.", "warnings": ["Spin–orbit coupling may close or invert GeTe's gap, which these edges don't allow for, so they may be out by a few tenths of an eV.", "Nothing tests how far the two crystals would react in time, or whether this interface could be grown. Other faces, endings or oxygen contents can give very different values."], "caution": "Some of these results are doubtful; see the notes after them.", "substrate": {"formula": "GeTe", "space_group": "Fm-3m", "lattice_lengths_A": [5.945, 5.945, 5.945], "face": "(100)", "cells_in_the_ending": 1, "outer_planes_before_relaxing": "GeTe, GeTe at 3.0 Å", "on_the_relaxed_bare_face": "each element's outermost atom lies at a depth of 0.0 Å for Te and 0.2 Å for Ge", "hse06_gap_eV": 0.28, "r2scan_rvv10_gap_without_spin_orbit_coupling_eV": 0.12, "spin_orbit_coupling_included": true, "bare_ionisation_energy_eV": 4.28, "bare_electron_affinity_eV": 4.0}, "film": {"formula": "ZrO2", "space_group": "P4_2/nmc", "lattice_lengths_A": [3.596, 3.596, 5.201], "face": "(001)", "cells_in_the_ending": 1, "outer_planes_before_relaxing": "O, Zr at 1.0 Å, O at 2.1 Å, O at 2.6 Å", "on_the_relaxed_bare_face": "each element's outermost atom lies at a depth of 0.0 Å for O and 0.8 Å for Zr", "note": "The lattice lengths are the unstrained crystal's, and the bare levels the strained film's.", "hse06_gap_eV": 5.69, "r2scan_rvv10_gap_without_spin_orbit_coupling_eV": 4.58, "spin_orbit_coupling_included": true, "bare_ionisation_energy_eV": 8.46, "bare_electron_affinity_eV": 2.77}, "fit": "5 cells of ZrO₂(001) on 4 of GeTe(100), with [2-10] along [011], in 70.7 Å² and 169 atoms; the film is strained by +4.6% and +4.6% in the plane and −1.5% along its normal", "values": {"valence_offset_eV": -4.57, "conduction_offset_eV": 0.84, "work_of_separation_J_per_m2": 0.52, "shortest_distance_across_A": 1.91, "interface_dipole_eV": -0.4, "alignment": "straddling (type I), with the lower conduction edge in GeTe and the higher valence edge in GeTe"}, "standard_errors": {}, "definitions": {"valence_offset_eV": "The film's valence edge less the substrate's.", "conduction_offset_eV": "The film's conduction edge less the substrate's.", "work_of_separation_J_per_m2": "The energy to part the interface into two relaxed slabs, with the film still strained.", "shortest_distance_across_A": "The shortest distance between an atom of the substrate and one of the film.", "interface_dipole_eV": "How far joining raises the film's levels against the substrate's, from where a common vacuum level puts them."}, "search": ["the learned potential PET-MAD, with D3's dispersion, relaxed 32 placings, and has a work of separation of 0.58 J/m² for this one", "GeTe ends, before relaxing and in one cell of its face, in GeTe, GeTe at 3.0 Å", "ZrO₂ ends, before relaxing and in one cell of its face, in O, Zr at 1.0 Å, O at 2.1 Å, O at 2.6 Å"], "other_endings": [], "bonding": "shortest distance across 1.91 Å (O–Ge, the film's atom first); contacts within 1.17 times their covalent radii and 0.7 Å of both atoms' shortest: O–Ge 1.4 per nm² at 1.91 Å, Zr–Te 2.8 per nm² at 3.00–3.61 Å", "structure": {"cell_A": [[8.407, 0.0, 0.0], [0.0, 8.407, 0.0], [0.0, 0.0, 56.0]], "symbols": "Ge Te Ge Te Ge Te Ge Te Ge Te Ge Te Ge Te Ge Te Ge Te Ge Te Ge Te Ge Te Ge Te Ge Te Ge Te Ge Te Ge Te Ge Te Ge Te Ge Te Ge Te Ge Te Ge Te Ge Te Ge Te Ge Te Ge Te Ge Te Ge Te Ge Te Ge Te Ge Te O Zr O O Zr O O Zr O O Zr O O Zr O O Zr O O Zr O O Zr O O Zr O O Zr O O Zr O O Zr O O Zr O O Zr O O Zr O O Zr O O Zr O O Zr O O Zr O O Zr O O Zr O O Zr O O Zr O O Zr O O Zr O O Zr O O Zr O O Zr O O Zr O O Zr O O Zr O O Zr O O Zr O O Zr O O Zr O", "substrate_atoms": 64, "positions_from_the_learned_potential_A": [[2.1, 2.27, 7.66], [0.0, 8.29, 7.49], [8.4, 0.09, 10.32], [2.1, 2.0, 10.44], [2.1, 2.1, 13.47], [0.0, 0.0, 13.47], [0.0, 0.0, 16.44], [2.1, 2.1, 16.44], [2.1, 2.1, 19.41], [0.0, 0.0, 19.41], [0.0, 0.0, 22.38], [2.1, 2.1, 22.38], [2.06, 1.98, 25.49], [0.0, 0.09, 25.45], [0.1, 8.28, 28.62], [2.1, 2.22, 28.34], [2.1, 6.47, 7.66], [0.0, 4.08, 7.49], [8.4, 4.3, 10.32], [2.1, 6.2, 10.44], [2.1, 6.31, 13.47], [0.0, 4.2, 13.47], [0.0, 4.2, 16.44], [2.1, 6.31, 16.44], [2.1, 6.31, 19.41], [0.0, 4.2, 19.41], [0.0, 4.2, 22.38], [2.1, 6.31, 22.38], [2.12, 6.2, 25.47], [0.04, 4.27, 25.4], [8.37, 4.02, 28.18], [2.21, 6.39, 28.35], [6.31, 2.27, 7.66], [4.2, 8.29, 7.49], [4.2, 0.09, 10.32], [6.31, 2.0, 10.44], [6.31, 2.1, 13.47], [4.2, 0.0, 13.47], [4.2, 0.0, 16.44], [6.31, 2.1, 16.44], [6.31, 2.1, 19.41], [4.2, 0.0, 19.41], [4.2, 0.0, 22.38], [6.31, 2.1, 22.38], [6.28, 1.98, 25.47], [4.22, 0.07, 25.4], [4.16, 8.32, 28.21], [6.35, 2.14, 28.21], [6.31, 6.47, 7.66], [4.2, 4.08, 7.49], [4.2, 4.3, 10.32], [6.31, 6.2, 10.44], [6.31, 6.31, 13.47], [4.2, 4.2, 13.47], [4.2, 4.2, 16.44], [6.31, 6.31, 16.44], [6.31, 6.31, 19.41], [4.2, 4.2, 19.41], [4.2, 4.2, 22.38], [6.31, 6.31, 22.38], [6.24, 6.14, 25.21], [4.2, 4.28, 25.31], [4.29, 4.12, 28.73], [6.29, 6.53, 29.1], [6.36, 4.57, 48.51], [7.24, 2.81, 47.7], [0.38, 3.92, 46.93], [6.0, 5.3, 45.78], [7.53, 6.38, 44.97], [0.22, 4.79, 44.12], [6.5, 5.85, 43.15], [7.65, 4.32, 42.25], [0.92, 5.16, 41.26], [6.81, 6.0, 40.68], [0.08, 6.85, 39.69], [0.93, 5.16, 38.7], [6.81, 6.01, 38.11], [7.65, 4.32, 37.13], [1.01, 4.95, 36.2], [7.09, 5.4, 35.29], [0.47, 6.04, 34.46], [1.6, 4.51, 33.58], [7.75, 5.6, 32.6], [0.04, 3.73, 31.98], [1.53, 4.48, 30.92], [8.04, 1.21, 48.51], [0.51, 7.85, 47.7], [2.06, 0.56, 46.93], [7.68, 1.94, 45.78], [0.8, 3.02, 44.97], [1.9, 1.43, 44.12], [8.18, 2.48, 43.15], [0.92, 0.96, 42.25], [2.6, 1.8, 41.26], [0.08, 2.64, 40.68], [1.76, 3.48, 39.69], [2.61, 1.8, 38.7], [0.09, 2.64, 38.11], [0.92, 0.96, 37.13], [2.76, 1.52, 36.19], [0.43, 2.07, 35.28], [2.29, 2.57, 34.43], [3.11, 0.85, 33.64], [1.1, 2.07, 32.6], [2.18, 0.48, 31.81], [3.8, 1.15, 30.95], [3.0, 2.89, 48.51], [3.88, 1.13, 47.7], [5.42, 2.24, 46.93], [2.64, 3.62, 45.78], [4.17, 4.7, 44.97], [5.26, 3.11, 44.12], [3.13, 4.17, 43.15], [4.28, 2.64, 42.25], [5.97, 3.48, 41.26], [3.45, 4.32, 40.68], [5.12, 5.16, 39.69], [5.97, 3.48, 38.7], [3.45, 4.32, 38.11], [4.28, 2.64, 37.13], [6.13, 3.12, 36.16], [3.7, 3.81, 35.46], [5.47, 4.29, 34.5], [6.63, 2.92, 33.47], [4.02, 3.36, 33.02], [5.29, 2.34, 31.68], [7.0, 3.02, 30.88], [4.68, 7.93, 48.51], [5.56, 6.17, 47.7], [7.11, 7.28, 46.93], [4.32, 0.26, 45.78], [5.85, 1.34, 44.97], [6.94, 8.16, 44.12], [4.82, 0.8, 43.15], [5.97, 7.69, 42.25], [7.65, 0.12, 41.26], [5.13, 0.96, 40.68], [6.81, 1.8, 39.69], [7.65, 0.12, 38.7], [5.13, 0.96, 38.11], [5.97, 7.69, 37.13], [7.8, 8.27, 36.16], [5.48, 0.26, 35.19], [7.23, 1.02, 34.41], [8.36, 7.93, 33.54], [6.18, 0.5, 32.45], [7.35, 7.43, 31.76], [0.43, 8.25, 30.76], [1.32, 6.25, 48.51], [2.19, 4.49, 47.7], [3.74, 5.6, 46.93], [0.96, 6.99, 45.78], [2.48, 8.06, 44.97], [3.58, 6.48, 44.12], [1.45, 7.53, 43.15], [2.6, 6.01, 42.25], [4.29, 6.84, 41.26], [1.76, 7.68, 40.68], [3.44, 0.12, 39.69], [4.29, 6.85, 38.7], [1.77, 7.69, 38.11], [2.6, 6.01, 37.13], [4.47, 6.5, 36.15], [2.13, 7.03, 35.27], [3.91, 7.49, 34.35], [4.79, 5.92, 33.38], [2.65, 6.98, 32.42], [3.1, 5.0, 32.01], [4.36, 4.07, 30.62]], "relaxed_positions_A": [[2.1, 2.27, 7.66], [0.0, 8.29, 7.49], [8.4, 0.09, 10.32], [2.1, 2.0, 10.44], [2.1, 2.1, 13.47], [0.0, 0.0, 13.47], [0.0, 0.0, 16.44], [2.1, 2.1, 16.44], [2.1, 2.1, 19.41], [0.0, 0.0, 19.41], [0.0, 0.0, 22.38], [2.1, 2.1, 22.38], [2.18, 2.25, 25.4], [-0.02, -0.01, 25.35], [0.18, 8.42, 28.19], [2.09, 2.11, 28.33], [2.1, 6.47, 7.66], [0.0, 4.08, 7.49], [8.4, 4.3, 10.32], [2.1, 6.2, 10.44], [2.1, 6.31, 13.47], [0.0, 4.2, 13.47], [0.0, 4.2, 16.44], [2.1, 6.31, 16.44], [2.1, 6.31, 19.41], [0.0, 4.2, 19.41], [0.0, 4.2, 22.38], [2.1, 6.31, 22.38], [2.2, 6.37, 25.5], [-0.01, 4.22, 25.43], [8.63, 4.32, 28.21], [2.15, 6.32, 28.32], [6.31, 2.27, 7.66], [4.2, 8.29, 7.49], [4.2, 0.09, 10.32], [6.31, 2.0, 10.44], [6.31, 2.1, 13.47], [4.2, 0.0, 13.47], [4.2, 0.0, 16.44], [6.31, 2.1, 16.44], [6.31, 2.1, 19.41], [4.2, 0.0, 19.41], [4.2, 0.0, 22.38], [6.31, 2.1, 22.38], [6.29, 2.22, 25.45], [4.21, 0.0, 25.37], [4.3, 8.59, 28.16], [6.29, 2.08, 28.2], [6.31, 6.47, 7.66], [4.2, 4.08, 7.49], [4.2, 4.3, 10.32], [6.31, 6.2, 10.44], [6.31, 6.31, 13.47], [4.2, 4.2, 13.47], [4.2, 4.2, 16.44], [6.31, 6.31, 16.44], [6.31, 6.31, 19.41], [4.2, 4.2, 19.41], [4.2, 4.2, 22.38], [6.31, 6.31, 22.38], [6.37, 6.44, 25.2], [4.19, 4.21, 25.3], [4.47, 4.24, 28.78], [6.33, 6.41, 29.1], [6.4, 4.49, 48.51], [7.28, 2.73, 47.7], [0.42, 3.84, 46.93], [6.04, 5.22, 45.78], [7.57, 6.3, 44.97], [0.26, 4.71, 44.11], [6.54, 5.77, 43.15], [7.69, 4.24, 42.25], [0.96, 5.08, 41.26], [6.85, 5.92, 40.67], [0.12, 6.76, 39.69], [0.97, 5.08, 38.7], [6.85, 5.92, 38.11], [7.69, 4.24, 37.13], [1.05, 4.85, 36.22], [7.13, 5.3, 35.32], [0.51, 5.92, 34.45], [1.65, 4.39, 33.6], [7.81, 5.48, 32.63], [0.09, 3.61, 31.97], [1.59, 4.39, 30.95], [8.08, 1.13, 48.51], [0.55, 7.77, 47.7], [2.1, 0.47, 46.93], [7.72, 1.86, 45.78], [0.84, 2.94, 44.97], [1.94, 1.35, 44.11], [8.22, 2.4, 43.15], [0.96, 0.88, 42.25], [2.64, 1.72, 41.26], [0.12, 2.56, 40.67], [1.8, 3.4, 39.69], [2.65, 1.72, 38.7], [0.12, 2.56, 38.11], [0.96, 0.88, 37.13], [2.81, 1.43, 36.21], [0.48, 1.96, 35.31], [2.34, 2.47, 34.42], [3.18, 0.76, 33.65], [1.15, 1.96, 32.64], [2.22, 0.36, 31.8], [3.87, 1.03, 30.95], [3.04, 2.81, 48.51], [3.91, 1.05, 47.7], [5.46, 2.16, 46.93], [2.68, 3.54, 45.78], [4.2, 4.62, 44.97], [5.3, 3.03, 44.11], [3.17, 4.08, 43.15], [4.32, 2.56, 42.25], [6.01, 3.4, 41.26], [3.48, 4.24, 40.67], [5.16, 5.08, 39.69], [6.01, 3.4, 38.7], [3.49, 4.24, 38.11], [4.32, 2.56, 37.13], [6.17, 3.03, 36.18], [3.76, 3.7, 35.48], [5.52, 4.19, 34.5], [6.68, 2.82, 33.5], [4.06, 3.24, 33.04], [5.32, 2.23, 31.68], [7.07, 2.86, 30.91], [4.72, 7.85, 48.51], [5.6, 6.09, 47.7], [7.14, 7.2, 46.93], [4.36, 0.18, 45.78], [5.89, 1.26, 44.97], [6.98, 8.08, 44.11], [4.85, 0.72, 43.15], [6.0, 7.6, 42.25], [7.69, 0.04, 41.26], [5.17, 0.88, 40.67], [6.84, 1.72, 39.69], [7.69, 0.04, 38.7], [5.17, 0.88, 38.11], [6.0, 7.6, 37.13], [7.83, 8.19, 36.19], [5.52, 0.17, 35.23], [7.27, 0.91, 34.41], [8.37, 7.79, 33.61], [6.25, 0.4, 32.49], [7.4, 7.31, 31.75], [0.51, 8.1, 30.89], [1.35, 6.17, 48.51], [2.23, 4.41, 47.7], [3.78, 5.52, 46.93], [1.0, 6.9, 45.78], [2.52, 7.98, 44.97], [3.62, 6.39, 44.11], [1.49, 7.45, 43.15], [2.64, 5.92, 42.25], [4.32, 6.76, 41.26], [1.8, 7.6, 40.67], [3.48, 0.04, 39.69], [4.33, 6.76, 38.7], [1.81, 7.6, 38.11], [2.64, 5.92, 37.13], [4.51, 6.42, 36.18], [2.17, 6.93, 35.29], [3.95, 7.4, 34.36], [4.83, 5.81, 33.43], [2.72, 6.88, 32.49], [3.17, 4.9, 32.02], [4.45, 3.99, 30.68]], "largest_force_eV_per_A": 0.045}, "notes_on_the_results": {"warnings": ["In the slab of ZrO₂, the elements' potentials have shifted from the bulk's by amounts that differ by 0.32 eV, and their mean places its edges.", "The joined cell has rearranged, moving an atom of O in ZrO₂ by 2.8 Å, and another search could end elsewhere.", "Alone, the slab of ZrO₂ has rearranged, moving an atom of Zr by 1.6 Å. Its bare levels are that slab's, and the work is measured against it.", "In the joined cell, through much of the slab of ZrO₂, some distances between neighbours have changed by about 0.5 Å beyond any strain, so it may no longer have the structure that is named."]}, "run_times": ["structure search with the learned potential PET-MAD and D3 (169 atoms): 681 s on 16 vCPUs (AMD EPYC).", "r²SCAN+rVV10 potentials and edges of a bulk crystal in our DFT code, 2 runs (2 to 6 atoms): 3 to 4 s each on 16 vCPUs (AMD EPYC).", "HSE06 band edges of a bulk crystal in our DFT code, 2 runs (2 to 6 atoms): 5 to 6 s each on 16 vCPUs (AMD EPYC).", "r²SCAN+rVV10 relaxation of a slab in our DFT code, 3 runs (64 to 169 atoms): 55 to 1,149 s each on 16 vCPUs (AMD EPYC, Intel Xeon).", "r²SCAN+rVV10 single point of a slab in our DFT code (169 atoms): 195 s on 60 vCPUs (AMD EPYC).", "r²SCAN+rVV10 single point of a slab in our DFT code, 2 runs (64 to 105 atoms): 64 to 68 s each on 16 vCPUs (AMD EPYC)."]}